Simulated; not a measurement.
{"property": "how strain changes a point defect's energies", "host": "diamond", "formula": "C", "defect": "Al on a site of C paired with O on a site of C", "symbol": "Al_C–O_C", "method": "Plane-wave PAW DFT, in a supercell of 256 sites with one k-point away from Γ, Gaussian smearing of 0.01 eV and no symmetry, at 0 K and without vibrations, dispersion or spin–orbit coupling. Each charge starts from its own lowest site, structure and spin, which a search of many sites, rebonded shapes and random moves had found in r²SCAN and HSE06, without strain and with an older build. HSE06 relaxed the atoms to 0.005 eV/Å without strain, and to 0.01 at each strain of the series. DD-r²SCAN and r²SCAN each moved the atoms again, without strain. Each method has its own lattice and elastic constants, and its cutoff's middle is 510 eV in HSE06, 570 eV in DD-r²SCAN and 570 eV in r²SCAN. DD-r²SCAN is a dielectric-dependent global hybrid on r²SCAN, whose 17.3% of exact exchange is the inverse of r²SCAN's optical permittivity. G₀W₀ gives only the slope of the host's gap, on r²SCAN's orbitals and lattice and among 6×6×6 k-points. Each relaxed cell was searched for lower electronic states, with an open shell's net spin held. A strained one starts from the unstrained structure and magnetic order, so another form may come lower under strain. Dipoles come from the stress less the perfect supercell's, averaged over the defect's own symmetry. Charged formation energies have Kumagai and Oba's correction, with r²SCAN's static permittivity and its slope in the strain. Their dipoles take the band edge's own slope, in place of the program's estimated offset.", "known_error": "Against measurements, and as a share of their mean size, HSE06 missed the volumes of 12 dopants in Si, Ge, GaAs and diamond by 20% on average, the pressure shifts of 16 levels in Si, Ge, GaAs and InP by 19%, and the traceless dipoles of 6 defects in Si and diamond by 26%, with every clear sign right. Most of those levels' shifts are largely the band's own. No other host was checked, and so no oxide or nitride.", "definitions": "Strain and stress are positive in tension. The conventional cell's a lies along x and its b in the plane of x and y, and tensors are listed as xx, yy, zz, yz, xz and xy. The elastic dipole is minus the formation energy's slope in the strain, with the atoms' chemical potentials fixed. The relaxation volume is that energy's slope in the pressure, where 1 Å³ is 6.24 meV/GPa. It's the crystal's change of volume at a fixed number of sites. An atom's listed neighbours are only its nearest, and may leave out bonds that are over about a tenth longer. A charged defect's values depend on where its electrons go, and have the Fermi level tied to the valence band's top unless they name the conduction band. Where a strain splits either edge, dipoles and slopes take its mean, while the series takes the highest valence state and the lowest conduction one. Under biaxial strain the crystal is a film on the named plane with a free face, and under uniaxial stress a bar along the named direction with free sides, both by linear elasticity. Slopes are for the printed orientation under each equivalent plane or direction. The series takes at each sign the one that lowers the energy most, as if the defect could turn. Each charge is oriented and turned by itself, so the difference of two charges' printed slopes needn't be a level's.", "notes": ["By the search it can also take the charge -2, at which it wasn't strained."], "host_crystal": {"space_group": "Fd-3m", "a_b_c_Å": {"HSE06": [3.546, 3.546, 3.546], "DD-r²SCAN": [3.546, 3.546, 3.546], "r²SCAN": [3.56, 3.56, 3.56]}, "volume_per_atom_Å3": {"HSE06": 5.57, "DD-r²SCAN": 5.57, "r²SCAN": 5.64}, "bulk_modulus_GPa": {"HSE06": 470, "DD-r²SCAN": 471, "r²SCAN": 451}, "elastic_constants_in_HSE06_GPa": {"C11": 1138, "C12": 137, "C44": 609}, "band_gap_eV": {"HSE06": 5.33, "DD-r²SCAN": 5.62, "r²SCAN": 4.36}, "gap_under_pressure_meV_per_GPa": {"HSE06": 5.3, "DD-r²SCAN": 5.5, "r²SCAN": 5.2, "G₀W₀": 6.2}, "dipole_to_add_per_unit_charge_for_the_conduction_band_in_HSE06_eV": [2.5, 2.5, 2.5, 0.0, 0.0, 0.0]}, "states": [{"charge": 1, "net_spin_μB": 0, "structure_in_HSE06": {"point_group_within_0.04_Å": "3m", "in_words": "One O has 3 C at 1.59 to 1.60 Å and 1 Al at 1.76 Å, and lies 0.22 Å from a site of C, which in the perfect crystal has 4 neighbours at a mean 1.53 Å. One Al has 3 C at 1.76 Å and 1 O at 1.76 Å, and lies on a site of C, which in the perfect crystal has 4 neighbours at a mean 1.53 Å.", "nearest_atoms_Å": ["O -0.51 0.51 -0.51", "Al 0.51 -0.51 0.51", "C -1.35 -0.56 -1.35", "C 0.56 1.35 -1.35", "C -1.35 1.35 0.56", "C -0.53 -1.51 1.51", "C 1.51 0.53 1.51", "C 1.51 -1.51 -0.53"]}, "Bader_charges_and_volumes_in_HSE06": "O -1.09 e and 7.6 Å³; Al +2.42 e and 3.1 Å³", "elastic_dipole_eV": {"HSE06": [30.8, 30.8, 30.8, 3.8, -3.8, 3.8], "DD-r²SCAN": [31.1, 31.1, 31.1, 3.9, -3.9, 3.9], "r²SCAN": [30.9, 30.9, 30.9, 4.1, -4.1, 4.1]}, "relaxation_volume_Å3": {"HSE06": 10.5, "DD-r²SCAN": 10.6, "r²SCAN": 11.0}, "relaxation_volume_with_the_Fermi_level_at_the_conduction_band_Å3": {"HSE06": 11.3, "DD-r²SCAN": 11.5, "r²SCAN": 11.8}, "slopes_of_the_formation_energy": {"meV_per_%_of_biaxial_strain": {"(0 0 1), (0 1 0), (1 0 0)": {"HSE06": -541, "DD-r²SCAN": -554, "r²SCAN": -551}}, "meV_per_%_of_strain_under_uniaxial_stress": {"[1 1 0], [1 0 -1], [0 1 1]": {"HSE06": -306, "DD-r²SCAN": -314, "r²SCAN": -314}, "[1 -1 0], [1 0 1], [0 1 -1]": {"HSE06": -230, "DD-r²SCAN": -234, "r²SCAN": -230}}}}, {"charge": 0, "net_spin_μB": 1, "structure_in_HSE06": {"point_group_within_0.04_Å": "m", "in_words": "One O has 2 C at 1.44 Å and 1 Al at 1.71 Å, and lies 0.38 Å from a site of C, which in the perfect crystal has 4 neighbours at a mean 1.53 Å. One Al has 1 O at 1.71 Å and 3 C at 1.77 to 1.79 Å, and lies on a site of C, which in the perfect crystal has 4 neighbours at a mean 1.53 Å. The largest moments, in μB, are 0.51 on C and 0.10 on O.", "nearest_atoms_Å": ["O -0.41 0.62 -0.41", "Al 0.41 -0.62 0.41", "C 0.51 1.26 -1.32", "C -1.32 1.26 0.51", "C -0.56 -1.65 1.47", "C 1.47 -1.65 -0.56", "C 1.46 0.38 1.46", "C -1.45 -0.84 -1.45"]}, "Bader_charges_and_volumes_in_HSE06": "O -1.28 e and 7.7 Å³; Al +2.43 e and 3.1 Å³", "elastic_dipole_eV": {"HSE06": [28.9, 44.0, 28.9, 9.6, -0.7, 9.6], "DD-r²SCAN": [29.1, 44.3, 29.1, 9.8, -0.7, 9.8], "r²SCAN": [28.6, 43.2, 28.6, 9.6, -0.8, 9.6]}, "relaxation_volume_Å3": {"HSE06": 11.6, "DD-r²SCAN": 11.6, "r²SCAN": 11.9}, "slopes_of_the_formation_energy": {"meV_per_%_of_biaxial_strain": {"(0 0 1), (1 0 0)": {"HSE06": -660, "DD-r²SCAN": -670, "r²SCAN": -656}, "(0 1 0)": {"HSE06": -471, "DD-r²SCAN": -485, "r²SCAN": -479}}, "meV_per_%_of_strain_under_uniaxial_stress": {"[1 1 0], [0 1 1]": {"HSE06": -423, "DD-r²SCAN": -431, "r²SCAN": -421}, "[1 -1 0], [0 1 -1]": {"HSE06": -230, "DD-r²SCAN": -233, "r²SCAN": -226}, "[1 0 -1]": {"HSE06": -241, "DD-r²SCAN": -247, "r²SCAN": -244}, "[1 0 1]": {"HSE06": -226, "DD-r²SCAN": -233, "r²SCAN": -229}}}}, {"charge": -1, "net_spin_μB": 0, "structure_in_HSE06": {"point_group_within_0.04_Å": "m", "in_words": "One O has 2 C at 1.39 Å and 1 Al at 1.68 Å, and lies 0.60 Å from a site of C, which in the perfect crystal has 4 neighbours at a mean 1.53 Å. One Al has 1 O at 1.68 Å and 3 C at 1.79 to 1.92 Å, and lies 0.35 Å from a site of C, which in the perfect crystal has 4 neighbours at a mean 1.53 Å.", "nearest_atoms_Å": ["O -0.28 0.73 -0.28", "Al 0.28 -0.73 0.28", "C 0.57 1.22 -1.26", "C -1.26 1.22 0.57", "C -0.50 -1.76 1.52", "C 1.52 -1.76 -0.50", "C 1.46 0.23 1.46"]}, "Bader_charges_and_volumes_in_HSE06": "O -1.37 e and 7.2 Å³; Al +2.44 e and 3.1 Å³", "elastic_dipole_eV": {"HSE06": [21.9, 54.9, 21.9, 10.6, -6.4, 10.6], "DD-r²SCAN": [22.0, 55.6, 22.0, 10.8, -6.6, 10.8], "r²SCAN": [21.6, 54.3, 21.6, 10.6, -6.5, 10.6]}, "relaxation_volume_Å3": {"HSE06": 11.2, "DD-r²SCAN": 11.3, "r²SCAN": 11.5}, "relaxation_volume_with_the_Fermi_level_at_the_conduction_band_Å3": {"HSE06": 10.4, "DD-r²SCAN": 10.4, "r²SCAN": 10.7}, "slopes_of_the_formation_energy": {"meV_per_%_of_biaxial_strain": {"(0 0 1), (1 0 0)": {"HSE06": -715, "DD-r²SCAN": -727, "r²SCAN": -712}, "(0 1 0)": {"HSE06": -307, "DD-r²SCAN": -316, "r²SCAN": -314}}, "meV_per_%_of_strain_under_uniaxial_stress": {"[1 1 0], [0 1 1]": {"HSE06": -461, "DD-r²SCAN": -469, "r²SCAN": -459}, "[1 -1 0], [0 1 -1]": {"HSE06": -247, "DD-r²SCAN": -250, "r²SCAN": -244}, "[1 0 -1]": {"HSE06": -217, "DD-r²SCAN": -223, "r²SCAN": -221}, "[1 0 1]": {"HSE06": -87, "DD-r²SCAN": -89, "r²SCAN": -90}}}}], "levels": [{"transition": "(+1/0)", "above_the_valence_band_eV": {"HSE06": 1.06, "DD-r²SCAN": 1.04, "r²SCAN": 0.52}, "growth_of_its_distance_from_the_valence_band_meV_per_GPa": {"HSE06": 7, "DD-r²SCAN": 7, "r²SCAN": 6}, "growth_of_its_distance_from_the_conduction_band_meV_per_GPa": {"HSE06": -1, "DD-r²SCAN": -1, "r²SCAN": 0}}, {"transition": "(0/-1)", "above_the_valence_band_eV": {"HSE06": 2.96, "DD-r²SCAN": 3.18, "r²SCAN": 2.54}, "growth_of_its_distance_from_the_valence_band_meV_per_GPa": {"HSE06": -2, "DD-r²SCAN": -2, "r²SCAN": -2}, "growth_of_its_distance_from_the_conduction_band_meV_per_GPa": {"HSE06": 7, "DD-r²SCAN": 8, "r²SCAN": 7}}], "agreement_of_the_methods": "Each of the defect's volumes and slopes has 3 methods. Of the 22 that aren't close to zero, they agree on every sign, and their range is a median 3% of the largest size. They agree on the order of the charges' volumes.", "series_in_HSE06": {"hydrostatic_pressure": {"volume_change_%": [-1.5, 0.0, 1.5], "pressure_GPa": [7.27, 0.0, -6.85], "band_gap_eV": [5.366, 5.328, 5.291], "charge_+1": {"change_in_formation_energy_meV": [466, 0, -458], "the_same_at_the_conduction_band_meV": [504, 0, -495], "mean_distance_from_O_to_its_3_nearest_C_Å": [1.584, 1.595, 1.607], "mean_distance_from_Al_to_its_3_nearest_C_Å": [1.751, 1.759, 1.766]}, "charge_0": {"change_in_formation_energy_meV": [513, 0, -504], "mean_distance_from_O_to_its_2_nearest_C_Å": [1.437, 1.443, 1.45], "mean_distance_from_Al_to_its_1_nearest_O_Å": [1.699, 1.707, 1.714]}, "charge_-1": {"change_in_formation_energy_meV": [498, 0, -490], "mean_distance_from_O_to_its_2_nearest_C_Å": [1.381, 1.387, 1.393], "mean_distance_from_Al_to_its_1_nearest_O_Å": [1.668, 1.675, 1.683]}, "(+1/0)_above_the_valence_band_eV": [1.103, 1.055, 1.009], "(0/-1)_above_the_valence_band_eV": [2.946, 2.961, 2.976]}, "biaxial_strain_on_(0 0 1)_unless_another_is_named": {"strain_%": [-2.0, -1.0, 0.0, 1.0, 2.0], "stress_GPa": [-26.73, -12.88, 0.0, 11.97, 23.08], "volume_change_per_unit_strain": 1.76, "band_gap_eV": [5.069, 5.2, 5.328, 4.952, 4.591], "rise_of_the_valence_top_beyond_its_mean_slope_meV": [146, 69, 0, 130, 254], "what_spin–orbit_coupling_would_add_to_that_rise_meV": [0, 0, 0, -5, -5], "charge_+1": {"change_in_formation_energy_meV": [1206, 606, 0, -418, -852], "the_same_at_the_conduction_band_meV": [947, 477, 0, -794, -1589], "mean_distance_from_O_to_its_3_nearest_C_Å": [1.571, 1.583, 1.595, 1.609, 1.624], "mean_distance_from_Al_to_its_3_nearest_C_Å": [1.741, 1.75, 1.759, 1.768, 1.777]}, "charge_0": {"plane": ["(0 1 0)", "(0 1 0)", null, "(0 0 1)", "(0 0 1)"], "change_in_formation_energy_meV": [905, 462, 0, -662, -1329], "mean_distance_from_O_to_its_2_nearest_C_Å": [1.417, 1.43, 1.443, 1.449, 1.454], "mean_distance_from_Al_to_its_1_nearest_O_Å": [1.693, 1.7, 1.707, 1.717, 1.728]}, "charge_-1": {"plane": ["(0 1 0)", "(0 1 0)", null, "(0 0 1)", "(0 0 1)"], "change_in_formation_energy_meV": [428, 228, 0, -844, -1681], "mean_distance_from_O_to_its_2_nearest_C_Å": [1.366, 1.376, 1.387, 1.392, 1.398], "mean_distance_from_Al_to_its_1_nearest_O_Å": [1.67, 1.673, 1.675, 1.687, 1.699]}, "(+1/0)_above_the_valence_band_eV": [0.754, 0.912, 1.055, 0.811, 0.578], "(0/-1)_above_the_valence_band_eV": [2.485, 2.727, 2.961, 2.779, 2.61]}, "uniaxial_stress_along_[1 1 0]_unless_another_is_named": {"strain_%": [-1.0, 0.0, 1.0], "stress_GPa": [-12.67, 0.0, 11.93], "volume_change_per_unit_strain": 0.87, "band_gap_eV": [5.247, 5.328, 5.13], "rise_of_the_valence_top_beyond_its_mean_slope_meV": [52, 0, 63], "what_spin–orbit_coupling_would_add_to_that_rise_meV": [-4, 0, -4], "charge_+1": {"direction": ["[1 -1 0]", null, "[1 1 0]"], "change_in_formation_energy_meV": [278, 0, -250], "the_same_at_the_conduction_band_meV": [197, 0, -449], "mean_distance_from_O_to_its_3_nearest_C_Å": [1.592, 1.595, 1.606], "mean_distance_from_Al_to_its_3_nearest_C_Å": [1.755, 1.759, 1.764]}, "charge_0": {"direction": ["[1 0 1]", null, "[1 1 0]"], "change_in_formation_energy_meV": [217, 0, -428], "mean_distance_from_O_to_its_2_nearest_C_Å": [1.441, 1.443, 1.446], "mean_distance_from_Al_to_its_1_nearest_O_Å": [1.703, 1.707, 1.71]}, "charge_-1": {"direction": ["[1 0 1]", null, "[1 1 0]"], "change_in_formation_energy_meV": [28, 0, -529], "mean_distance_from_O_to_its_2_nearest_C_Å": [1.385, 1.387, 1.39], "mean_distance_from_Al_to_its_1_nearest_O_Å": [1.676, 1.675, 1.678]}, "(+1/0)_above_the_valence_band_eV": [0.994, 1.055, 0.877], "(0/-1)_above_the_valence_band_eV": [2.772, 2.961, 2.861]}}, "run_times": ["HSE06 relaxation and search for lower states of the perfect supercell, in the DFT code (256 atoms): 982 s on 8 vCPUs (AMD EPYC).", "HSE06 relaxation and search for lower states, in the DFT code, 3 runs (256 atoms): 27 to 36 s each on one H100.", "HSE06 relaxations and searches for lower states under strain of the perfect supercell, in the DFT code, 5 runs (256 atoms): 34 to 77 s each on one H200.", "HSE06 relaxations and searches for lower states under strain, in the DFT code, 3 runs (256 atoms): 143 to 207 s each on one H100.", "HSE06 relaxations and searches for lower states under strain of the perfect supercell, in the DFT code (256 atoms): 67 s on one H100.", "DD-r²SCAN relaxation and search for lower states of the perfect supercell, in the DFT code (256 atoms): 31 s on one H200.", "DD-r²SCAN relaxation and search for lower states, in the DFT code, 3 runs (256 atoms): 34 to 48 s each on one H100.", "r²SCAN relaxation and search for lower states of the perfect supercell, in the DFT code (256 atoms): 198 s on 8 vCPUs (AMD EPYC).", "r²SCAN relaxation and search for lower states, in the DFT code, 3 runs (256 atoms): 119 to 694 s each on 8 vCPUs (AMD EPYC, Intel Xeon)."]}